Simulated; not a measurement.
{"material": "I4₁/amd TiO₂(112) on F-43m GaAs(110)", "family": "junctions of semiconductors and insulators", "design": {"substrate": "GaAs", "film": "TiO2 I4_1/amd", "fit": 1}, "method": "One abrupt interface between two stoichiometric slabs in vacuum, at 0 K, with the film strained to the substrate. Indices are on the axes of each space group's standard setting. Each crystal was relaxed beforehand in r²SCAN+rVV10 in VASP. The learned potential PET-MAD ranked its faces and endings, and with D3 chose the arrangement, and but for magnetic metals and some other magnets set the film's thinning and inner displacements and each slab's far face, which DFT holds as they are. r²SCAN+rVV10 in our DFT code (PAW, 480 eV, dipole correction) relaxed up to 6 Å on each side of the interface, and the same atoms of each slab alone, for up to three pairs of endings. The values are those of the pair with the highest work of separation less the cost of its two cuts, which is the potential's less what the bare slabs gain in DFT. Band edges are those of the unstrained bulk crystals in HSE06, plus any spin–orbit shift from r²SCAN in VASP, lined up by the atoms' potentials in each slab's middle, and followed to the interface along any field there.", "check_against_measurements": {"summary": "The valence offsets were compared with published measurements on 103 pairs, whatever face was measured, and the conduction offsets on 40, many of them derived from measured gaps. They were 0.91 and 0.93 eV off (root mean square). Half of the valence offsets were within 0.38 eV, but 19 missed by over 1 eV, and the worst by 3.9 eV. Sorted afterwards, those with a face that is said to be made neutral by a partly filled plane, or with a warning of a field, did no better than predicting no change, and those with a gap of over 6 eV were about 1.2 eV off. The work and the dipole are unchecked. About a fifth of the library was added after this comparison: most of its magnets, ordered alloys and semimetals, every crystal of over 24 atoms, and those with Pr, Nd or a noble gas.", "properties": {"valence offset": {"bar": "missed, with a mean error in a change of 0.92 eV, against a bar of 0.35 and 1.76 for predicting no change", "least_change_taken_as_resolved": "0.95 eV"}, "conduction offset": {"bar": "missed, with a mean error in a change of 0.70 eV, against a bar of 0.35 and 1.42 for predicting no change", "least_change_taken_as_resolved": "0.95 eV"}}}, "known_limit": "Our DFT code often warns that a k-mesh, which is shifted off Γ, lacks the crystal's symmetry. For 107 bulk crystals with that warning, the HSE06 gaps were within 0.1 eV of VASP's. Its effect on the slabs is untested.", "warnings": ["Nothing tests how far the two crystals would react in time, or whether this interface could be grown. Other faces, endings or oxygen contents can give very different values."], "caution": "Some of these results are doubtful; see the notes after them.", "substrate": {"formula": "GaAs", "space_group": "F-43m", "lattice_lengths_A": [5.65, 5.65, 5.65], "face": "(110)", "cells_in_the_ending": 1, "outer_planes_before_relaxing": "GaAs, GaAs at 2.0 Å", "on_the_relaxed_bare_face": "each element's outermost atom lies at a depth of 0.0 Å for As and 0.7 Å for Ga", "hse06_gap_eV": 1.31, "r2scan_rvv10_gap_without_spin_orbit_coupling_eV": 1.02, "spin_orbit_coupling_included": true, "bare_ionisation_energy_eV": 5.17, "bare_electron_affinity_eV": 3.86}, "film": {"formula": "TiO2", "space_group": "I4_1/amd", "lattice_lengths_A": [3.785, 3.785, 9.516], "face": "(112)", "cells_in_the_ending": 1, "outer_planes_before_relaxing": "O₂, Ti₂ at 1.0 Å, O₂ at 1.9 Å, O₂ at 2.3 Å", "on_the_relaxed_bare_face": "each element's outermost atom lies at a depth of 0.0 Å for O and 1.0 Å for Ti", "note": "The lattice lengths are the unstrained crystal's, and the bare levels the strained film's.", "hse06_gap_eV": 3.59, "r2scan_rvv10_gap_without_spin_orbit_coupling_eV": 2.48, "spin_orbit_coupling_included": false, "bare_ionisation_energy_eV": 8.73, "bare_electron_affinity_eV": 5.14}, "fit": "3 cells of TiO₂(112) on 4 of GaAs(110), with [11-1] along [001], in 90.3 Å² and 240 atoms; the film is strained by +3.5% and −0.5% in the plane and −1.5% along its normal", "values": {"valence_offset_eV": -3.42, "conduction_offset_eV": -1.13, "work_of_separation_J_per_m2": 0.48, "shortest_distance_across_A": 1.86, "interface_dipole_eV": 0.15, "alignment": "staggered (type II), with the lower conduction edge in TiO₂ and the higher valence edge in GaAs"}, "standard_errors": {"valence_offset_eV": 0.2, "conduction_offset_eV": 0.2, "interface_dipole_eV": 0.2}, "definitions": {"valence_offset_eV": "The film's valence edge less the substrate's.", "conduction_offset_eV": "The film's conduction edge less the substrate's.", "work_of_separation_J_per_m2": "The energy to part the interface into two relaxed slabs, with the film still strained.", "shortest_distance_across_A": "The shortest distance between an atom of the substrate and one of the film.", "interface_dipole_eV": "How far joining raises the film's levels against the substrate's, from where a common vacuum level puts them.", "standard_errors": "Rough allowances for tied endings, a field in a slab, charge in r²SCAN's bands or a semimetal's gap on the k-mesh. They aren't statistical, and leave out the method's own error."}, "search": ["the learned potential PET-MAD, with D3's dispersion, relaxed 32 placings, and has a work of separation of 0.45 J/m² for this one", "GaAs ends, before relaxing and in one cell of its face, in GaAs, GaAs at 2.0 Å", "TiO₂ ends, before relaxing and in one cell of its face, in O₂, Ti₂ at 1.0 Å, O₂ at 1.9 Å, O₂ at 2.3 Å"], "other_endings": [], "bonding": "shortest distance across 1.86 Å (O–Ga, the film's atom first); contacts within 1.17 times their covalent radii and 0.7 Å of both atoms' shortest: O–Ga 3.3 per nm² at 1.86–2.01 Å, Ti–As 3.3 per nm² at 2.63–2.90 Å", "structure": {"cell_A": [[0.0, 5.65, 0.0], [-15.98, 0.0, 0.0], [0.0, 0.0, 56.0]], "symbols": "Ga As Ga As Ga As Ga As Ga As Ga As Ga As Ga As Ga As Ga As Ga As Ga As Ga As Ga As Ga As Ga As Ga As Ga As Ga As Ga As Ga As Ga As Ga As Ga As Ga As Ga As Ga As Ga As Ga As Ga As Ga As Ga As Ga As Ga As Ga As Ga As Ga As Ga As Ga As Ga As Ga As Ga As Ga As Ga As Ga As Ga As Ga As Ga As O O Ti Ti O O O O Ti Ti O O O O Ti Ti O O O O Ti Ti O O O O Ti Ti O O O O Ti Ti O O O O Ti Ti O O O O Ti Ti O O O O Ti Ti O O O O Ti Ti O O O O Ti Ti O O O O Ti Ti O O O O Ti Ti O O O O Ti Ti O O O O Ti Ti O O O O Ti Ti O O O O Ti Ti O O O O Ti Ti O O O O Ti Ti O O O O Ti Ti O O O O Ti Ti O O O O Ti Ti O O O O Ti Ti O O O O Ti Ti O O", "substrate_atoms": 96, "positions_from_the_learned_potential_A": [[-9.99, 2.42, 7.77], [-11.99, 1.23, 7.1], [-11.99, 0.01, 9.26], [-9.99, 4.25, 9.36], [-9.99, 2.81, 11.36], [-11.99, 1.39, 11.32], [-11.98, 0.0, 13.34], [-9.99, 4.24, 13.34], [-9.99, 2.82, 15.33], [-11.98, 1.41, 15.33], [-11.98, 0.0, 17.33], [-9.99, 4.24, 17.33], [-9.99, 2.82, 19.33], [-11.98, 1.41, 19.33], [-11.98, 0.0, 21.33], [-9.99, 4.24, 21.33], [-9.99, 2.82, 23.32], [-11.98, 1.41, 23.32], [-12.01, 0.01, 25.34], [-10.0, 4.23, 25.28], [-9.95, 2.76, 27.25], [-11.95, 1.37, 27.37], [-11.89, 5.22, 29.06], [-9.84, 3.91, 29.35], [-6.0, 2.42, 7.77], [-8.0, 1.23, 7.1], [-7.99, 0.01, 9.26], [-6.0, 4.25, 9.36], [-5.99, 2.81, 11.36], [-7.99, 1.39, 11.32], [-7.99, 0.0, 13.34], [-5.99, 4.24, 13.34], [-5.99, 2.82, 15.33], [-7.99, 1.41, 15.33], [-7.99, 0.0, 17.33], [-5.99, 4.24, 17.33], [-5.99, 2.82, 19.33], [-7.99, 1.41, 19.33], [-7.99, 0.0, 21.33], [-5.99, 4.24, 21.33], [-5.99, 2.82, 23.32], [-7.99, 1.41, 23.32], [-7.97, 5.57, 25.23], [-5.97, 4.21, 25.33], [-6.01, 2.79, 27.36], [-7.97, 1.39, 27.16], [-8.01, 5.27, 28.74], [-6.04, 4.11, 29.41], [-2.0, 2.42, 7.77], [-4.0, 1.23, 7.1], [-4.0, 0.01, 9.26], [-2.0, 4.25, 9.36], [-2.0, 2.81, 11.36], [-4.0, 1.39, 11.32], [-3.99, 0.0, 13.34], [-2.0, 4.24, 13.34], [-2.0, 2.82, 15.33], [-3.99, 1.41, 15.33], [-3.99, 0.0, 17.33], [-2.0, 4.24, 17.33], [-2.0, 2.82, 19.33], [-3.99, 1.41, 19.33], [-3.99, 0.0, 21.33], [-2.0, 4.24, 21.33], [-2.0, 2.82, 23.32], [-3.99, 1.41, 23.32], [-3.97, 0.02, 25.34], [-2.01, 4.23, 25.36], [-2.04, 2.91, 27.48], [-4.01, 1.46, 27.31], [-4.16, 5.65, 29.23], [-2.04, 4.43, 29.42], [-13.99, 2.42, 7.77], [-0.01, 1.23, 7.1], [-0.0, 0.01, 9.26], [-13.98, 4.25, 9.36], [-13.98, 2.81, 11.36], [-0.0, 1.39, 11.32], [-15.98, 0.0, 13.34], [-13.98, 4.24, 13.34], [-13.98, 2.82, 15.33], [0.0, 1.41, 15.33], [0.0, 0.0, 17.33], [-13.98, 4.24, 17.33], [-13.98, 2.82, 19.33], [-15.98, 1.41, 19.33], [-15.98, 0.0, 21.33], [-13.98, 4.24, 21.33], [-13.98, 2.82, 23.32], [0.0, 1.41, 23.32], [-0.01, 0.0, 25.34], [-13.98, 4.21, 25.35], [-13.95, 2.81, 27.42], [-0.03, 1.51, 27.26], [-15.89, 5.64, 29.1], [-14.04, 4.15, 29.41], [-14.01, 4.53, 48.9], [-15.22, 1.71, 48.89], [-14.21, 3.0, 47.93], [-15.02, 0.18, 47.93], [-15.42, 3.89, 46.99], [-13.81, 1.07, 46.99], [-11.21, 0.39, 46.65], [-12.68, 3.22, 46.65], [-11.41, 4.33, 45.68], [-12.49, 1.5, 45.68], [-12.67, 5.37, 44.75], [-11.23, 2.55, 44.75], [-13.89, 1.81, 44.33], [-15.34, 4.64, 44.33], [-13.98, 0.06, 43.4], [-15.24, 2.88, 43.4], [-15.32, 1.11, 42.47], [-13.91, 3.94, 42.47], [-11.24, 3.19, 42.04], [-12.66, 0.36, 42.04], [-11.32, 1.42, 41.1], [-12.58, 4.24, 41.11], [-12.65, 2.47, 40.17], [-11.25, 5.3, 40.17], [-13.91, 4.54, 39.74], [-15.32, 1.72, 39.74], [-13.98, 2.77, 38.81], [-15.24, 5.6, 38.81], [-15.32, 3.83, 37.87], [-13.91, 1.0, 37.87], [-11.24, 0.25, 37.44], [-12.66, 3.08, 37.44], [-11.32, 4.13, 36.51], [-12.58, 1.31, 36.51], [-12.71, 5.18, 35.64], [-11.18, 2.35, 35.63], [-13.87, 1.71, 35.15], [-15.3, 4.41, 35.19], [-14.07, 5.53, 34.29], [-15.22, 2.68, 34.23], [-15.43, 0.92, 33.48], [-14.01, 3.83, 33.17], [-11.33, 3.04, 33.04], [-12.66, 0.28, 33.13], [-11.52, 1.17, 32.14], [-12.56, 3.88, 31.94], [-12.47, 2.32, 31.03], [-11.59, 5.32, 31.01], [-3.36, 4.53, 48.9], [-4.56, 1.71, 48.89], [-3.56, 3.0, 47.93], [-4.36, 0.18, 47.93], [-4.76, 3.89, 46.99], [-3.15, 1.07, 46.99], [-0.56, 0.39, 46.65], [-2.03, 3.22, 46.65], [-0.76, 4.33, 45.68], [-1.84, 1.5, 45.68], [-2.01, 5.37, 44.75], [-0.58, 2.55, 44.75], [-3.24, 1.81, 44.33], [-4.68, 4.64, 44.33], [-3.33, 0.06, 43.4], [-4.59, 2.88, 43.4], [-4.66, 1.11, 42.47], [-3.26, 3.94, 42.47], [-0.59, 3.19, 42.04], [-2.0, 0.36, 42.04], [-0.67, 1.42, 41.1], [-1.93, 4.24, 41.11], [-2.0, 2.47, 40.17], [-0.59, 5.3, 40.17], [-3.25, 4.54, 39.74], [-4.67, 1.72, 39.74], [-3.33, 2.77, 38.81], [-4.59, 5.6, 38.81], [-4.66, 3.83, 37.87], [-3.26, 1.0, 37.87], [-0.59, 0.25, 37.44], [-2.0, 3.08, 37.44], [-0.67, 4.13, 36.51], [-1.93, 1.31, 36.51], [-2.0, 5.19, 35.56], [-0.6, 2.38, 35.55], [-3.18, 1.63, 35.08], [-4.59, 4.37, 35.2], [-3.33, 5.42, 34.18], [-4.59, 2.57, 34.28], [-4.72, 0.83, 33.43], [-3.5, 3.71, 33.16], [-0.56, 3.05, 32.77], [-1.95, 5.51, 32.79], [-0.82, 1.2, 32.09], [-2.09, 3.67, 31.94], [-2.32, 2.04, 31.32], [-15.81, 0.85, 30.74], [-8.69, 4.53, 48.9], [-9.89, 1.71, 48.89], [-8.88, 3.0, 47.93], [-9.69, 0.18, 47.93], [-10.09, 3.89, 46.99], [-8.48, 1.07, 46.99], [-5.89, 0.39, 46.65], [-7.36, 3.22, 46.65], [-6.08, 4.33, 45.68], [-7.17, 1.5, 45.68], [-7.34, 5.37, 44.75], [-5.91, 2.55, 44.75], [-8.56, 1.81, 44.33], [-10.01, 4.64, 44.33], [-8.66, 0.06, 43.4], [-9.92, 2.88, 43.4], [-9.99, 1.11, 42.47], [-8.58, 3.94, 42.47], [-5.92, 3.19, 42.04], [-7.33, 0.36, 42.04], [-6.0, 1.42, 41.1], [-7.25, 4.24, 41.11], [-7.33, 2.47, 40.17], [-5.92, 5.3, 40.17], [-8.58, 4.54, 39.74], [-9.99, 1.72, 39.74], [-8.66, 2.77, 38.81], [-9.92, 5.6, 38.81], [-9.99, 3.83, 37.87], [-8.58, 1.0, 37.87], [-5.92, 0.25, 37.44], [-7.33, 3.08, 37.44], [-6.0, 4.13, 36.51], [-7.25, 1.31, 36.51], [-7.27, 5.19, 35.48], [-5.93, 2.36, 35.58], [-8.52, 1.58, 35.08], [-9.93, 4.46, 35.11], [-8.6, 5.44, 34.09], [-9.9, 2.63, 34.26], [-9.86, 0.95, 33.14], [-8.73, 3.68, 33.14], [-5.96, 2.9, 32.82], [-7.2, 5.47, 32.62], [-6.03, 1.13, 31.97], [-7.35, 3.59, 31.87], [-7.52, 2.0, 31.11], [-4.87, 0.89, 30.7]], "relaxed_positions_A": [[-9.99, 2.42, 7.77], [-11.99, 1.23, 7.1], [-11.99, 0.01, 9.26], [-9.99, 4.25, 9.36], [-9.99, 2.81, 11.36], [-11.99, 1.39, 11.32], [-11.98, 0.0, 13.34], [-9.99, 4.24, 13.34], [-9.99, 2.82, 15.33], [-11.98, 1.41, 15.33], [-11.98, 0.0, 17.33], [-9.99, 4.24, 17.33], [-9.99, 2.82, 19.33], [-11.98, 1.41, 19.33], [-11.98, 0.0, 21.33], [-9.99, 4.24, 21.33], [-9.99, 2.82, 23.32], [-11.98, 1.41, 23.32], [-12.01, 0.01, 25.33], [-10.01, 4.23, 25.29], [-9.95, 2.76, 27.23], [-11.95, 1.37, 27.37], [-11.86, 5.19, 29.03], [-9.82, 3.88, 29.35], [-6.0, 2.42, 7.77], [-8.0, 1.23, 7.1], [-7.99, 0.01, 9.26], [-6.0, 4.25, 9.36], [-5.99, 2.81, 11.36], [-7.99, 1.39, 11.32], [-7.99, 0.0, 13.34], [-5.99, 4.24, 13.34], [-5.99, 2.82, 15.33], [-7.99, 1.41, 15.33], [-7.99, 0.0, 17.33], [-5.99, 4.24, 17.33], [-5.99, 2.82, 19.33], [-7.99, 1.41, 19.33], [-7.99, 0.0, 21.33], [-5.99, 4.24, 21.33], [-5.99, 2.82, 23.32], [-7.99, 1.41, 23.32], [-7.97, 5.57, 25.23], [-5.96, 4.21, 25.34], [-6.01, 2.8, 27.37], [-7.97, 1.39, 27.16], [-8.03, 5.3, 28.76], [-6.05, 4.13, 29.43], [-2.0, 2.42, 7.77], [-4.0, 1.23, 7.1], [-4.0, 0.01, 9.26], [-2.0, 4.25, 9.36], [-2.0, 2.81, 11.36], [-4.0, 1.39, 11.32], [-3.99, 0.0, 13.34], [-2.0, 4.24, 13.34], [-2.0, 2.82, 15.33], [-3.99, 1.41, 15.33], [-3.99, 0.0, 17.33], [-2.0, 4.24, 17.33], [-2.0, 2.82, 19.33], [-3.99, 1.41, 19.33], [-3.99, 0.0, 21.33], [-2.0, 4.24, 21.33], [-2.0, 2.82, 23.32], [-3.99, 1.41, 23.32], [-3.98, 0.02, 25.33], [-2.01, 4.23, 25.37], [-2.03, 2.92, 27.47], [-4.0, 1.46, 27.32], [-4.16, 5.67, 29.25], [-2.04, 4.45, 29.43], [-13.99, 2.42, 7.77], [-0.01, 1.23, 7.1], [-0.0, 0.01, 9.26], [-13.98, 4.25, 9.36], [-13.98, 2.81, 11.36], [-0.0, 1.39, 11.32], [-15.98, 0.0, 13.34], [-13.98, 4.24, 13.34], [-13.98, 2.82, 15.33], [0.0, 1.41, 15.33], [0.0, 0.0, 17.33], [-13.98, 4.24, 17.33], [-13.98, 2.82, 19.33], [-15.98, 1.41, 19.33], [-15.98, 0.0, 21.33], [-13.98, 4.24, 21.33], [-13.98, 2.82, 23.32], [0.0, 1.41, 23.32], [-0.01, 0.0, 25.33], [-13.98, 4.21, 25.36], [-13.96, 2.8, 27.42], [-0.03, 1.5, 27.26], [-15.88, 5.64, 29.11], [-14.03, 4.14, 29.43], [-14.01, 4.55, 48.89], [-15.22, 1.72, 48.89], [-14.21, 3.02, 47.93], [-15.02, 0.19, 47.93], [-15.42, 3.91, 46.98], [-13.81, 1.08, 46.99], [-11.21, 0.41, 46.64], [-12.68, 3.23, 46.64], [-11.41, 4.34, 45.67], [-12.49, 1.51, 45.67], [-12.67, 5.39, 44.75], [-11.23, 2.56, 44.75], [-13.89, 1.83, 44.32], [-15.34, 4.65, 44.32], [-13.98, 0.07, 43.4], [-15.24, 2.89, 43.4], [-15.32, 1.12, 42.46], [-13.91, 3.95, 42.46], [-11.24, 3.2, 42.03], [-12.66, 0.38, 42.03], [-11.32, 1.43, 41.1], [-12.58, 4.25, 41.1], [-12.65, 2.48, 40.17], [-11.25, 5.31, 40.16], [-13.91, 4.56, 39.74], [-15.32, 1.73, 39.73], [-13.98, 2.79, 38.8], [-15.24, 5.61, 38.8], [-15.32, 3.84, 37.87], [-13.91, 1.02, 37.87], [-11.24, 0.27, 37.44], [-12.66, 3.09, 37.44], [-11.32, 4.15, 36.5], [-12.58, 1.32, 36.51], [-12.7, 5.19, 35.64], [-11.19, 2.35, 35.63], [-13.87, 1.7, 35.15], [-15.3, 4.41, 35.19], [-14.06, 5.52, 34.28], [-15.22, 2.67, 34.22], [-15.42, 0.91, 33.46], [-14.01, 3.81, 33.17], [-11.35, 3.03, 33.05], [-12.67, 0.26, 33.1], [-11.51, 1.17, 32.11], [-12.56, 3.89, 31.92], [-12.44, 2.32, 31.01], [-11.57, 5.31, 31.02], [-3.36, 4.55, 48.89], [-4.56, 1.72, 48.89], [-3.56, 3.02, 47.93], [-4.36, 0.19, 47.93], [-4.76, 3.91, 46.98], [-3.15, 1.08, 46.99], [-0.56, 0.41, 46.64], [-2.03, 3.23, 46.64], [-0.75, 4.34, 45.67], [-1.84, 1.51, 45.67], [-2.01, 5.39, 44.75], [-0.58, 2.56, 44.75], [-3.23, 1.83, 44.32], [-4.68, 4.65, 44.32], [-3.33, 0.07, 43.4], [-4.59, 2.89, 43.4], [-4.66, 1.12, 42.46], [-3.26, 3.95, 42.46], [-0.59, 3.2, 42.03], [-2.0, 0.38, 42.03], [-0.67, 1.43, 41.1], [-1.93, 4.25, 41.1], [-2.0, 2.48, 40.17], [-0.59, 5.31, 40.16], [-3.25, 4.56, 39.74], [-4.67, 1.73, 39.73], [-3.33, 2.79, 38.8], [-4.59, 5.61, 38.8], [-4.66, 3.84, 37.87], [-3.26, 1.02, 37.87], [-0.59, 0.27, 37.44], [-2.0, 3.09, 37.44], [-0.67, 4.15, 36.5], [-1.93, 1.32, 36.51], [-1.99, 5.2, 35.56], [-0.61, 2.39, 35.56], [-3.18, 1.64, 35.08], [-4.59, 4.37, 35.2], [-3.33, 5.42, 34.17], [-4.59, 2.58, 34.27], [-4.71, 0.83, 33.41], [-3.52, 3.71, 33.15], [-0.57, 3.03, 32.77], [-1.96, 5.52, 32.8], [-0.81, 1.2, 32.08], [-2.1, 3.66, 31.93], [-2.32, 2.03, 31.3], [-15.78, 0.91, 30.72], [-8.68, 4.55, 48.89], [-9.89, 1.72, 48.89], [-8.88, 3.02, 47.93], [-9.69, 0.19, 47.93], [-10.09, 3.91, 46.98], [-8.48, 1.08, 46.99], [-5.89, 0.41, 46.64], [-7.36, 3.23, 46.64], [-6.08, 4.34, 45.67], [-7.17, 1.51, 45.67], [-7.34, 5.39, 44.75], [-5.91, 2.56, 44.75], [-8.56, 1.83, 44.32], [-10.01, 4.65, 44.32], [-8.66, 0.07, 43.4], [-9.92, 2.89, 43.4], [-9.99, 1.12, 42.46], [-8.58, 3.95, 42.46], [-5.92, 3.2, 42.03], [-7.33, 0.38, 42.03], [-5.99, 1.43, 41.1], [-7.25, 4.25, 41.1], [-7.33, 2.48, 40.17], [-5.92, 5.31, 40.16], [-8.58, 4.56, 39.74], [-9.99, 1.73, 39.73], [-8.66, 2.79, 38.8], [-9.92, 5.61, 38.8], [-9.99, 3.84, 37.87], [-8.58, 1.02, 37.87], [-5.92, 0.27, 37.44], [-7.33, 3.09, 37.44], [-5.99, 4.15, 36.5], [-7.25, 1.32, 36.51], [-7.27, 5.19, 35.49], [-5.93, 2.36, 35.58], [-8.53, 1.59, 35.08], [-9.93, 4.45, 35.12], [-8.6, 5.45, 34.08], [-9.91, 2.65, 34.25], [-9.87, 0.95, 33.14], [-8.75, 3.69, 33.13], [-5.98, 2.9, 32.82], [-7.22, 5.48, 32.65], [-6.03, 1.13, 31.96], [-7.36, 3.58, 31.85], [-7.53, 1.99, 31.11], [-4.87, 0.97, 30.69]], "largest_force_eV_per_A": 0.015}, "notes_on_the_results": {"warnings": ["In r²SCAN's narrower gaps the two crystals' bands overlap, so charge that passes between them may make the offsets too small.", "The joined cell has rearranged, moving an atom of O in TiO₂ by 1.9 Å, and another search could end elsewhere.", "The crystals have begun to react or mix, and the values include that. These atoms have lost at least half of their shortest bonds to their own crystal, and are bonded to the other: 2 O of TiO₂ (from Ti to Ga)."]}, "run_times": ["structure search with the learned potential PET-MAD and D3 (240 atoms): 623 s on 16 vCPUs (AMD EPYC).", "r²SCAN+rVV10 potentials and edges of a bulk crystal in our DFT code, 2 runs (2 to 6 atoms): 7 to 9 s each on 16 vCPUs (Intel Xeon).", "HSE06 band edges of a bulk crystal in our DFT code, 2 runs (2 to 6 atoms): 8 to 11 s each on 16 vCPUs (AMD EPYC, Intel Xeon).", "r²SCAN+rVV10 relaxation of a slab in our DFT code, 3 runs (96 to 240 atoms): 94 to 1,093 s each on 16 vCPUs (AMD EPYC).", "r²SCAN+rVV10 single point of a slab in our DFT code, 3 runs (96 to 240 atoms): 88 to 780 s each on 16 vCPUs (AMD EPYC)."]}